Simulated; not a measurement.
{"film": "amorphous InGaZnO₄", "defect": "one H in an oxygen vacancy", "series": "Single H atoms in oxygen vacancies in amorphous InGaZnO₄, from site to site", "method": "Plane-wave PAW DFT in our DFT code, at the one k-point (¼, ¼, ¼) and at the film's own fixed lattice. r²SCAN found the structures, with the middle of a smooth cutoff at 330 eV in the searches and then at 540 eV. HSE06, DD-PBE0 and HISS are single points at those structures, at 510 eV. DD-PBE0 has 1/ε∞ = 0.276 of exact exchange, by the film's calculated ε∞, and HISS is a double range-separated hybrid. An even number of electrons was relaxed without spin, and then tested for a lower magnetic state in r²SCAN, but in the hybrids only at saddles with a narrow gap. \"HSE06, relaxed\" is no single point, but has each structure converged again in HSE06. At each charge DFT relaxed starting structures about the site, and for a full shell that stayed there a learned potential proposed more. The lowest form at the site was taken, which needn't be the lowest in the cell. Where hops were searched, it then settled, step by step, into any lower minimum that it reaches with its electrons kept, either over less than 0.2 eV or, if that minimum is no hop away, by a way no higher than its lowest hop. Values are for the settled form unless they say otherwise. Only forms with the H on metal were searched, and a hydroxyl beside trapped electrons may lie lower. Further electrons count as the defect's if a metal within 4.2 Å of the H has a good share of them, so their trap may be a new bond beside it. Some starts at −1 moved metals or an O by 1 to 3 Å to make room for one, and how fast such a form arises is unknown. The learned potential followed up only the first round of those starts, and only where that gave a new or lower form. A hop moves an O or H by over 1.5 Å to another site, or changes what an H is bonded to. It keeps any trapped electrons at every minimum and saddle on its way, and in r²SCAN has a barrier back of at least 0.15 eV. Its barrier is r²SCAN's highest saddle over the start, with no zero-point energy or correction for images. Where it has several, those within 0.1 eV of that one were tested too, and some lower ones, as where its prefactor is large. Its rate adds the waiting time over any of them that lengthens the wait by a quarter or more in some method. An untested one may still be the slowest. A rate is along that one way, and counts no time in any minimum but the start. A hop's end may fall further. A single hop may be undone, so these aren't the activation energies of diffusion. Climbing-image nudged elastic bands (NEBs) ran towards the likeliest neighbouring minima. A saddle was sought at each hump, and any that converged was relaxed down both sides, until saddles, or NEBs with no hump, joined the two ends, or a few rounds had run. The lowest hops found are given, with each sort of end in turn. Rates are from harmonic transition-state theory with quantum modes and no thermal expansion, times Skodje and Truhlar's tunnelling factor for a parabolic barrier. A prefactor is one saddle's rate divided by exp(−barrier/kT), so it includes the zero-point energy, which the barrier leaves out. Every method's rate has r²SCAN's prefactor, in which any other mode within 15 cm⁻¹ of zero counts as 15. The modes are the whole cell's, at the lower cutoff. Structures and charges are r²SCAN's. In, Ga and Zn count as bonded to O within 2.65, 2.35 and 2.5 Å, and to H within 2.45, 2.2 and 2.25. A bond to O is broken or made if it passes that by 0.15 Å on both sides. Coordinates are in Å from the O, the vacant site, the H or the middle of two H.", "film's_making": "The film is modelled by 8 cubic, periodic and stoichiometric cells of 168 atoms, with no surface and no hydrogen of their own. A learned potential cooled each from a melt, at 10 K/ps from 1,900 to 700 K, at no pressure. r²SCAN relaxed the cells to zero pressure, though a cube keeps a shear stress of about 1 GPa, and aged them: it put a vacancy (neutral, and +2) or a proton at each O, or a hydride beside each metal atom, relaxed, undid that and relaxed again, and kept any form that was over 0.04 eV lower with no O–O or metal–metal bond. A wider search can still find lower ones. A sputtered or ALD film isn't made so, and its structure may differ.", "known_errors": "At 34 sites r²SCAN's search was repeated with twice the effort and another seed. Of their 50 lowest barriers, 37 stayed within 0.05 eV. The rest moved by a median of 24%, and three several-fold, mostly as the defect began in another form. At the full cutoff and with opposite finite differences, 12 hops' r²SCAN prefactors moved by 0.08 of a decade (root mean square; 20%), but the harmonic approximation itself wasn't tested. Converged again in cells eight times as large, in r²SCAN at the lower cutoff, 61 barriers moved by 0.10 eV (root mean square; 12% of their mean), and most where the defect rearranges the film widely. Nine more had saddles whose filled level lay over r²SCAN's conduction edge or within 0.3 eV of it, and at least four of those ionised. Even with their electrons kept at the defect, the nine fell by 25% on average (17% in HSE06 at those structures), and two by over 75%. At the same structures, 31 r²SCAN barriers differed in VASP by 0.05 eV (root mean square; 6%). Against the RPA at the same structures, 36 barriers of defects with H were on average 12% lower in r²SCAN, and 7 to 8% in HSE06 and DD-PBE0, while HISS's scattered by 12%. For 24 of bare vacancies, the root mean square difference was 5% in HSE06 and DD-PBE0, 10% in r²SCAN and 14% in HISS.", "lab_check": "We found no measured barrier or rate that is known to be this defect's, so these values are unchecked. Models of films' anneals and transistors' drift that were built on like calculations have missed their tests against measurements.", "cell": {"atoms": "In24 Ga24 Zn24 O96", "side_Å": 12.85, "film's_density_g/cm³": 5.84}, "site": "cell 7, site 114 (InGa2Zn), an O that was chosen at random, apart from its cell's others", "charges": [{"charge": "+1", "start": {"vacant_O_site_in_the_perfect_film": {"its_metals_(and_how_many_O_each_has)": "Ga at 1.88 Å (4 O), Zn at 2.06 Å (6 O), Ga at 2.15 Å (5 O), In at 2.18 Å (5 O)", "Bader_charge_e": -1.29, "electron's_potential_energy_over_the_mean_at_O_eV": -0.35}, "hydrogen_is": "H on metal", "hydrogen": [{"nearest_O_Å": 2.697, "its_metals": "Zn at 1.90 Å (4 O), In at 1.91 Å (4 O)", "Bader_charge_e": -0.45}]}, "search": "51 relaxations at neighbouring places, 29 NEBs and 35 saddles", "ionising": "It can give electrons to the conduction band, as it becomes a hydroxyl. In r²SCAN the lowest such way found has its top 1.45 eV over the start. That is only an upper bound, and has no rate, since the band lies well over its true edge at this k-point.", "hops": [{"hop": "H moves among the metals", "saddles_on_the_way": 2, "H_moves_Å": [2.85], "film's_change": {"furthest_move": "O by 1.24 Å", "move_over_0.5_Å": "3 O and 1 In", "bonds_broken": "2 In–O, 1 Ga–O and 1 Zn–O", "bonds_made": "2 In–O, 1 Ga–O and 1 Zn–O"}, "saddle": {"its_unstable_mode_moves_most": "H", "hydrogen": [{"nearest_O_Å": 2.443, "its_metals": "Zn at 1.58 Å (2 O)", "Bader_charge_e": -0.4}], "atoms_within_3.5_Å_of_the_moving_H_xyz": "H 0.00 0.00 0.00; Zn 0.65 -0.71 1.26; O -0.37 -0.94 -2.22; In 1.27 -2.04 -1.20; O 2.49 -0.96 0.64; Ga -1.81 0.20 -2.14; O -0.32 -0.25 2.83; O -2.72 0.88 -0.68; O -0.71 1.69 -2.36; O 2.09 1.78 -1.26; In 1.11 0.67 -2.92; Ga 3.13 0.44 -0.49; Zn 0.68 3.02 -0.84; O 0.27 -3.27 0.16; O -2.75 -1.46 1.06; O 2.55 -0.60 -2.16", "imaginary_wavenumber_cm⁻¹": 132}, "end": {"hydrogen_is": "H on metal", "hydrogen": [{"nearest_O_Å": 2.53, "its_metals": "Zn at 1.63 Å (3 O), In at 1.89 Å (5 O)", "Bader_charge_e": -0.42}]}, "end_over_the_start_eV": {"r²SCAN": 0.93, "HSE06": 0.92, "DD-PBE0": 0.91, "HISS": 0.9, "HSE06, relaxed": 0.91}, "barrier_eV": {"r²SCAN": 1.35, "HSE06": 1.38, "DD-PBE0": 1.39, "HISS": 1.39, "HSE06, relaxed": 1.39}, "barrier's_range_across_methods": {"eV": 0.04, "percent_of_their_mean": 3}, "zero-point_change_eV": 0.0, "rates": {"100 °C": {"prefactor_THz": 41.0, "log10_of_the_rate_per_second": {"r²SCAN": -4.7, "HSE06": -5.1, "DD-PBE0": -5.1, "HISS": -5.2, "HSE06, relaxed": -5.1}, "range_in_decades": 0.5, "H's_rate_over_D's": 1.0}, "250 °C": {"prefactor_THz": 48.0, "log10_of_the_rate_per_second": {"r²SCAN": 0.6, "HSE06": 0.4, "DD-PBE0": 0.3, "HISS": 0.3, "HSE06, relaxed": 0.3}, "range_in_decades": 0.3, "H's_rate_over_D's": 1.0}, "400 °C": {"prefactor_THz": 52.0, "log10_of_the_rate_per_second": {"r²SCAN": 3.6, "HSE06": 3.4, "DD-PBE0": 3.3, "HISS": 3.3, "HSE06, relaxed": 3.3}, "range_in_decades": 0.3, "H's_rate_over_D's": 1.0}}}, {"hop": "from H on metal to a hydroxyl", "saddles_on_the_way": 4, "H_moves_Å": [1.87], "film's_change": {"furthest_move": "Ga by 1.84 Å", "move_over_0.5_Å": "1 Ga, 1 In, 6 O and 3 Zn", "bonds_broken": "2 In–O, 1 Ga–O and 4 Zn–O", "bonds_made": "1 In–O and 3 Zn–O"}, "saddle": {"its_unstable_mode_moves_most": "H", "hydrogen": [{"nearest_O_Å": 1.285, "next_O_Å": 2.88, "between_those_O_Å": 3.0, "nearest_O's_metals": "Zn at 1.97 Å (4 O), Ga at 1.97 Å (4 O), In at 2.21 Å (4 O)", "Bader_charge_e": 0.15}], "atoms_within_3.5_Å_of_the_moving_H_xyz": "H 0.00 0.00 0.00; O 0.10 -0.48 1.19; Ga -0.30 0.16 -1.77; Zn 1.38 -1.80 0.48; Ga -1.51 -1.56 1.56; In 0.73 1.37 2.22; O -2.25 -1.80 -0.13; O -2.17 0.65 -1.79; O 2.74 -1.11 -0.70; O 0.34 -1.13 -2.98; O -2.09 2.51 0.61; Ga -1.98 2.43 -1.22; O 0.13 1.51 -3.10; Ga -3.32 -0.47 -0.84", "imaginary_wavenumber_cm⁻¹": 1127}, "end": {"hydrogen_is": "a hydroxyl", "hydrogen": [{"nearest_O_Å": 1.007, "next_O_Å": 2.89, "between_those_O_Å": 3.05, "nearest_O's_metals": "Zn at 2.01 Å (4 O), Ga at 2.01 Å (4 O), In at 2.47 Å (5 O)", "Bader_charge_e": 0.5}], "trapped_electrons": {"of_the_highest_filled_level": "Ga with 3 O has 27% (and gains 0.94 e)"}}, "end_over_the_start_eV": {"r²SCAN": 1.4, "HSE06": 1.31, "DD-PBE0": 1.33, "HISS": 1.38, "HSE06, relaxed": 1.31}, "barrier_eV": {"r²SCAN": 1.57, "HSE06": 1.55, "DD-PBE0": 1.57, "HISS": 1.62, "HSE06, relaxed": 1.56}, "barrier's_range_across_methods": {"eV": 0.08, "percent_of_their_mean": 5}, "zero-point_change_eV": -0.01, "rates": {"100 °C": {"prefactor_THz": 38.0, "log10_of_the_rate_per_second": {"r²SCAN": -7.6, "HSE06": -7.3, "DD-PBE0": -7.6, "HISS": -8.3, "HSE06, relaxed": -7.5}, "range_in_decades": 1.0, "H's_rate_over_D's": 2.3}, "250 °C": {"prefactor_THz": 24.0, "log10_of_the_rate_per_second": {"r²SCAN": -1.7, "HSE06": -1.5, "DD-PBE0": -1.7, "HISS": -2.2, "HSE06, relaxed": -1.6}, "range_in_decades": 0.7, "H's_rate_over_D's": 1.7}, "400 °C": {"prefactor_THz": 20.0, "log10_of_the_rate_per_second": {"r²SCAN": 1.6, "HSE06": 1.7, "DD-PBE0": 1.6, "HISS": 1.2, "HSE06, relaxed": 1.7}, "range_in_decades": 0.6, "H's_rate_over_D's": 1.6}}}, {"hop": "from H on metal to a hydroxyl", "saddles_on_the_way": 4, "H_moves_Å": [2.05], "film's_change": {"furthest_move": "Ga by 2.03 Å", "move_over_0.5_Å": "1 Ga, 6 O and 4 Zn", "bonds_broken": "1 In–O, 2 Ga–O and 4 Zn–O", "bonds_made": "2 In–O and 4 Zn–O"}, "saddle": {"its_unstable_mode_moves_most": "H", "hydrogen": [{"nearest_O_Å": 1.388, "next_O_Å": 2.62, "between_those_O_Å": 3.1, "nearest_O's_metals": "Ga at 1.92 Å (5 O), Zn at 2.01 Å (4 O), In at 2.25 Å (6 O)", "its_metals": "Ga at 1.74 Å (3 O)", "Bader_charge_e": 0.06}], "atoms_within_3.5_Å_of_the_moving_H_xyz": "H 0.00 0.00 0.00; O 1.11 -0.83 0.13; Ga -1.49 0.18 -0.89; Zn -0.05 -1.86 1.42; Ga 2.43 0.21 -0.80; O -1.00 -1.16 -2.13; O -1.27 -0.66 2.25; In 0.68 -2.37 -1.46; Zn -0.06 2.68 -1.06; O 1.65 1.66 -1.69; O -1.16 1.49 -2.28; In 0.38 0.28 -3.22; In -0.71 1.25 2.93; O 1.92 -0.88 -2.49; O 3.08 1.20 0.91; O -3.31 0.57 -0.71; O -0.35 -3.43 0.12; O 1.33 1.45 2.89", "imaginary_wavenumber_cm⁻¹": 1176}, "end": {"hydrogen_is": "a hydroxyl", "hydrogen": [{"nearest_O_Å": 0.984, "next_O_Å": 2.65, "between_those_O_Å": 3.17, "nearest_O's_metals": "Ga at 1.99 Å (5 O), Zn at 2.20 Å (4 O), In at 2.38 Å (6 O)", "Bader_charge_e": 0.53}], "trapped_electrons": {"of_the_highest_filled_level": "Ga with 3 O has 21% (and gains 0.83 e), In with 4 O has 7% (and gains 0.23 e), Zn with 5 O has 6% (and gains 0.09 e)", "closest_of_those_metals": "Ga–Zn at 2.74 Å, against 2.96 in the perfect film"}}, "end_over_the_start_eV": {"r²SCAN": 1.18, "HSE06": 1.07, "DD-PBE0": 1.09, "HISS": 1.19, "HSE06, relaxed": 1.07}, "barrier_eV": {"r²SCAN": 1.69, "HSE06": 1.7, "DD-PBE0": 1.73, "HISS": 1.81, "HSE06, relaxed": 1.71}, "barrier's_range_across_methods": {"eV": 0.12, "percent_of_their_mean": 7}, "zero-point_change_eV": -0.01, "rates": {"100 °C": {"prefactor_THz": 49.0, "log10_of_the_rate_per_second": {"r²SCAN": -9.1, "HSE06": -9.3, "DD-PBE0": -9.6, "HISS": -10.8, "HSE06, relaxed": -9.3}, "range_in_decades": 1.6, "H's_rate_over_D's": 2.5}, "250 °C": {"prefactor_THz": 28.0, "log10_of_the_rate_per_second": {"r²SCAN": -2.8, "HSE06": -2.9, "DD-PBE0": -3.2, "HISS": -4.0, "HSE06, relaxed": -3.0}, "range_in_decades": 1.2, "H's_rate_over_D's": 1.8}, "400 °C": {"prefactor_THz": 23.0, "log10_of_the_rate_per_second": {"r²SCAN": 0.7, "HSE06": 0.6, "DD-PBE0": 0.4, "HISS": -0.2, "HSE06, relaxed": 0.6}, "range_in_decades": 0.9, "H's_rate_over_D's": 1.6}}}]}], "note_on_the_runs": "A run of rough relaxations has up to four, with the time of all and the steps of the longest.", "run_times": ["rough r²SCAN relaxations of a search, in our DFT code, 18 runs (168 atoms): 277 to 500 s each on 8 vCPUs (AMD EPYC).", "rough r²SCAN bands, with their saddles and descents, in our DFT code, 29 runs (168 atoms): 160 to 1,957 s each on 8 vCPUs (AMD EPYC).", "r²SCAN saddle search and single point, in our DFT code, 4 runs (168 atoms): 246 to 312 s each on 8 vCPUs (AMD EPYC).", "single points in HSE06, DD-PBE0, HISS, with the search for lower states, in our DFT code, 6 runs (168 atoms): 41 to 47 s each on one H200.", "HSE06 saddle search and single point, in our DFT code, 3 runs (168 atoms): 27 to 30 s each on one H200.", "r²SCAN relaxation and single point, in our DFT code, 3 runs (168 atoms): 218 to 281 s each on 8 vCPUs (AMD EPYC).", "HSE06 relaxation and single point, in our DFT code, 3 runs (168 atoms): 20 to 55 s each on one H200.", "the whole cell's rough r²SCAN force constants, by finite differences, in our DFT code, 4 runs (168 atoms): 159 to 203 s each on one H200."]}